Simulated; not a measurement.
{"material": "F-43m GaN(100) on Fm-3m BaTe(100)", "family": "junctions of semiconductors and insulators", "design": {"substrate": "BaTe", "film": "GaN F-43m", "fit": 1}, "method": "One abrupt interface between two stoichiometric slabs in vacuum, at 0 K, with the film strained to the substrate. Each crystal was relaxed beforehand in r²SCAN+rVV10 in VASP. The learned potential PET-MAD ranked its faces and endings, and with D3 chose the arrangement, and but for a ferromagnet set the film's thinning and inner displacements and each slab's far face, which DFT holds as they are. r²SCAN+rVV10 in our DFT code (PAW, 480 eV, dipole correction) relaxed up to 6 Å on each side of the interface, and the same atoms of each slab alone, for up to three pairs of endings. The values are those of the pair with the highest work of separation less what its two cuts cost in the potential. Band edges are those of the unstrained bulk crystals in HSE06, plus any spin–orbit shift from r²SCAN in VASP, lined up by the atoms' potentials in each slab's middle, and followed to the interface along any field there.", "check_against_measurements": {"summary": "The valence offsets were compared with published measurements on 103 pairs, whatever face was measured, and the conduction offsets on 40, many of them derived from measured gaps. They were 0.91 and 0.93 eV off (root mean square). Half of the valence offsets were within 0.38 eV, but 19 missed by over 1 eV, and the worst by 3.9 eV. Sorted afterwards, those with a face that is said to be made neutral by a partly filled plane, or with a warning of a field, did no better than predicting no change, and those with a gap of over 6 eV were about 1.2 eV off. The work and the dipole are unchecked. About a fifth of the library was added after this comparison: most of its magnets, ordered alloys and semimetals, every crystal of over 24 atoms, and those with Pr, Nd or a noble gas.", "properties": {"valence offset": {"bar": "missed, with a mean error in a change of 0.92 eV, against a bar of 0.35 and 1.76 for predicting no change", "least_change_taken_as_resolved": "0.95 eV"}, "conduction offset": {"bar": "missed, with a mean error in a change of 0.70 eV, against a bar of 0.35 and 1.42 for predicting no change", "least_change_taken_as_resolved": "0.95 eV"}}}, "known_limit": "Where a line on other endings gives only their values, their warnings weren't printed. Such an ending may have a field, charge in its bands, next to no gap or rearranged atoms, as about half of those in a test of junctions did. Our DFT code often warns that a k-mesh, which is shifted off Γ, lacks the crystal's symmetry. For 107 bulk crystals with that warning, the HSE06 gaps were within 0.1 eV of VASP's. Its effect on the slabs is untested.", "warnings": ["GaN's bare levels, and so the dipole, are those of its partly filled plane, and may be far from a real surface's.", "Nothing tests whether the two crystals would react, or whether this interface could be grown. Other faces, endings or oxygen contents can give very different values."], "caution": "Some of these results are doubtful; see the notes after them.", "substrate": {"formula": "BaTe", "space_group": "Fm-3m", "lattice_lengths_A": [7.02, 7.02, 7.02], "face": "(100)", "cells_in_the_ending": 1, "outer_planes_before_relaxing": "BaTe, BaTe at 3.5 Å", "hse06_gap_eV": 2.04, "spin_orbit_coupling_included": true, "bare_ionisation_energy_eV": 4.57, "bare_electron_affinity_eV": 2.53}, "film": {"formula": "GaN", "space_group": "F-43m", "lattice_lengths_A": [4.497, 4.497, 4.497], "face": "(100)", "cells_in_the_ending": 2, "outer_planes_before_relaxing": "Ga, N₂ at 1.1 Å, Ga₂ at 2.2 Å", "hse06_gap_eV": 3.0, "spin_orbit_coupling_included": true, "bare_ionisation_energy_eV": 5.34, "bare_electron_affinity_eV": 2.34}, "fit": "10 cells of GaN(100) on 4 of BaTe(100), with [02-1] along [011], in 98.6 Å² and 228 atoms; the film is strained by −1.2% and −1.2% in the plane and +1.4% along its normal", "values": {"valence_offset_eV": -0.8, "conduction_offset_eV": 0.16, "work_of_separation_J_per_m2": 1.41, "shortest_distance_across_A": 2.5, "interface_dipole_eV": -0.02, "alignment": "straddling (type I), with the lower conduction edge in BaTe and the higher valence edge in BaTe"}, "standard_errors": {}, "definitions": {"valence_offset_eV": "The film's valence edge less the substrate's.", "conduction_offset_eV": "The film's conduction edge less the substrate's.", "work_of_separation_J_per_m2": "The energy to part the interface into two relaxed slabs, with the film still strained.", "shortest_distance_across_A": "The shortest distance between an atom of the substrate and one of the film.", "interface_dipole_eV": "How far joining raises the film's levels against the substrate's, from where a common vacuum level puts them."}, "search": ["the learned potential PET-MAD, with D3's dispersion, relaxed 32 placings of 2 pairs of endings, and has a work of separation of 1.19 J/m² for this one", "BaTe ends, before relaxing and in one cell of its face, in BaTe, BaTe at 3.5 Å", "GaN(100) is made neutral by a partly filled outer plane, and ends, before relaxing and in 2 cells of its face, in Ga, N₂ at 1.1 Å, Ga₂ at 2.2 Å"], "other_endings": ["in the same DFT with GaN ending in N, Ga₂ at 1.1 Å, N₂ at 2.2 Å, which ranks 0.31 J/m² behind: valence offset −0.60 eV, conduction offset +0.36 eV, dipole +4.04 eV and work of separation 1.43 J/m²"], "bonding": "shortest distance across 2.50 Å (Ga–Te, the film's atom first); contacts within 1.17 times their covalent radii and 0.7 Å of both atoms' shortest: Ga–Te 5.1 per nm² at 2.50–3.02 Å, N–Ba 11.2 per nm² at 2.57–3.35 Å, Ga–Ba 3.0 per nm² at 3.35–3.38 Å", "structure": {"cell_A": [[9.928, 0.0, 0.0], [0.0, 9.928, 0.0], [0.0, 0.0, 53.76]], "symbols": "Ba Te Ba Te Ba Te Ba Te Ba Te Ba Te Ba Te Ba Te Ba Te Ba Te Ba Te Ba Te Ba Te Ba Te Ba Te Ba Te Ba Te Ba Te Ba Te Ba Te Ba Te Ba Te Ba Te Ba Te Ga N N Ga Ga N N Ga Ga N N Ga Ga N N Ga Ga N N Ga Ga N N Ga Ga N N Ga Ga N N Ga Ga N N Ga Ga N N Ga Ga N N Ga Ga N N Ga Ga N N Ga Ga N N Ga Ga N N Ga Ga N N Ga Ga N N Ga Ga N N Ga Ga N N Ga Ga N N Ga Ga N N Ga Ga N N Ga Ga N N Ga Ga N N Ga Ga N N Ga Ga N N Ga Ga N N Ga Ga N N Ga Ga N N Ga Ga N N Ga Ga N N Ga Ga N N Ga Ga N N Ga Ga N N Ga Ga N N Ga Ga N N Ga Ga N N Ga Ga N N Ga Ga N N Ga Ga N N Ga Ga N N Ga Ga N N Ga Ga N N Ga Ga N N Ga Ga N N Ga", "substrate_atoms": 48, "positions_from_the_learned_potential_A": [[2.49, 2.49, 7.25], [0.0, 0.0, 7.17], [0.01, 0.01, 10.65], [2.49, 2.49, 10.67], [2.48, 2.48, 14.17], [0.0, 0.0, 14.17], [0.0, 0.0, 17.68], [2.48, 2.48, 17.68], [2.47, 2.44, 21.16], [9.89, 9.93, 21.33], [9.73, 9.85, 25.08], [2.55, 2.48, 24.78], [2.49, 7.45, 7.25], [0.0, 4.97, 7.17], [0.01, 4.97, 10.65], [2.49, 7.45, 10.67], [2.48, 7.45, 14.17], [0.0, 4.96, 14.17], [0.0, 4.96, 17.68], [2.48, 7.45, 17.68], [2.45, 7.49, 21.17], [0.04, 4.96, 21.2], [0.21, 5.3, 25.62], [2.6, 7.79, 24.57], [7.45, 2.49, 7.25], [4.97, 0.0, 7.17], [4.97, 0.01, 10.65], [7.45, 2.49, 10.67], [7.45, 2.48, 14.17], [4.96, 0.0, 14.17], [4.96, 0.0, 17.68], [7.45, 2.48, 17.68], [7.47, 2.46, 21.09], [4.99, 0.01, 21.18], [5.56, 0.01, 25.95], [7.63, 2.7, 24.45], [7.45, 7.45, 7.25], [4.97, 4.97, 7.17], [4.97, 4.97, 10.65], [7.45, 7.45, 10.67], [7.45, 7.45, 14.17], [4.96, 4.96, 14.17], [4.96, 4.96, 17.68], [7.45, 7.45, 17.68], [7.44, 7.43, 21.11], [4.94, 4.94, 21.2], [4.97, 4.93, 24.62], [7.45, 7.21, 24.53], [5.46, 8.44, 46.59], [5.06, 1.96, 46.01], [3.89, 8.97, 46.01], [7.45, 9.44, 44.86], [4.47, 0.5, 44.86], [2.98, 0.99, 43.72], [5.96, 0.01, 43.72], [3.48, 2.49, 42.58], [2.48, 9.44, 42.58], [4.97, 1.99, 41.45], [3.97, 8.94, 41.45], [1.49, 1.49, 40.31], [4.47, 0.5, 40.31], [2.98, 1.0, 39.17], [5.96, 0.0, 39.17], [5.46, 8.44, 38.03], [6.46, 1.49, 38.03], [4.97, 1.99, 36.89], [3.97, 8.94, 36.89], [7.45, 9.43, 35.75], [4.47, 0.5, 35.75], [2.98, 1.0, 34.61], [5.96, 0.0, 34.61], [3.48, 2.48, 33.47], [2.48, 9.43, 33.47], [4.98, 2.02, 32.35], [3.98, 8.91, 32.36], [7.46, 9.45, 31.12], [4.52, 0.48, 31.29], [2.96, 0.96, 30.28], [5.91, 0.04, 30.02], [5.36, 8.47, 28.89], [6.32, 1.54, 28.82], [4.58, 2.02, 27.71], [3.71, 8.95, 27.79], [2.66, 1.15, 27.21], [7.45, 4.47, 46.59], [7.04, 7.92, 46.01], [5.87, 5.0, 46.01], [9.44, 5.46, 44.86], [6.46, 6.46, 44.86], [4.97, 6.95, 43.72], [7.95, 5.96, 43.72], [5.46, 8.44, 42.58], [4.47, 5.46, 42.58], [6.95, 7.95, 41.45], [5.96, 4.97, 41.45], [3.48, 7.45, 40.31], [6.46, 6.46, 40.31], [4.97, 6.95, 39.17], [7.94, 5.96, 39.17], [7.45, 4.47, 38.03], [8.44, 7.45, 38.03], [6.95, 7.95, 36.89], [5.96, 4.97, 36.89], [9.43, 5.46, 35.75], [6.46, 6.46, 35.75], [4.97, 6.95, 34.61], [7.94, 5.96, 34.61], [5.46, 8.44, 33.47], [4.47, 5.46, 33.47], [6.96, 7.98, 32.3], [5.99, 5.02, 32.33], [9.42, 5.46, 31.18], [6.5, 6.5, 31.14], [4.96, 6.97, 30.05], [8.01, 6.03, 29.97], [7.47, 4.53, 28.86], [8.61, 7.54, 28.76], [6.94, 8.14, 27.83], [6.0, 5.01, 27.64], [6.64, 6.59, 26.95], [1.49, 6.46, 46.59], [1.08, 9.9, 46.01], [9.84, 6.98, 46.01], [3.48, 7.45, 44.86], [0.5, 8.44, 44.86], [8.94, 8.94, 43.72], [1.99, 7.95, 43.72], [9.43, 0.5, 42.58], [8.44, 7.45, 42.58], [0.99, 0.0, 41.45], [0.0, 6.95, 41.45], [7.45, 9.43, 40.31], [0.5, 8.44, 40.31], [8.94, 8.94, 39.17], [1.99, 7.95, 39.17], [1.49, 6.46, 38.03], [2.48, 9.43, 38.03], [0.99, 0.0, 36.89], [0.0, 6.95, 36.89], [3.48, 7.45, 35.75], [0.5, 8.44, 35.75], [8.94, 8.94, 34.61], [1.99, 7.95, 34.61], [9.43, 0.5, 33.47], [8.44, 7.45, 33.47], [0.97, 9.89, 32.35], [9.91, 6.93, 32.34], [3.5, 7.41, 31.23], [0.47, 8.41, 31.2], [8.99, 8.97, 29.99], [1.98, 7.82, 30.13], [1.53, 6.27, 28.91], [2.49, 9.39, 29.21], [1.15, 9.91, 27.65], [0.31, 7.05, 27.65], [1.92, 8.13, 27.06], [3.48, 2.48, 46.59], [3.07, 5.93, 46.01], [1.9, 3.01, 46.01], [5.47, 3.48, 44.86], [2.48, 4.47, 44.86], [1.0, 4.96, 43.72], [3.97, 3.98, 43.72], [1.49, 6.46, 42.58], [0.5, 3.48, 42.58], [2.98, 5.96, 41.45], [1.99, 2.98, 41.45], [9.43, 5.46, 40.31], [2.48, 4.47, 40.31], [0.99, 4.97, 39.17], [3.97, 3.97, 39.17], [3.48, 2.48, 38.03], [4.47, 5.46, 38.03], [2.98, 5.96, 36.89], [1.99, 2.98, 36.89], [5.46, 3.48, 35.75], [2.48, 4.47, 35.75], [0.99, 4.97, 34.61], [3.97, 3.97, 34.61], [1.49, 6.46, 33.47], [0.5, 3.48, 33.47], [2.98, 5.95, 32.37], [1.98, 2.97, 32.35], [5.52, 3.52, 31.23], [2.48, 4.48, 31.24], [0.98, 4.89, 30.1], [4.03, 4.06, 30.15], [3.52, 2.47, 29.28], [4.54, 5.49, 28.87], [3.03, 5.71, 27.68], [2.0, 2.78, 28.07], [3.1, 3.92, 27.13], [9.44, 0.5, 46.59], [9.03, 3.95, 46.01], [7.86, 1.03, 46.01], [1.49, 1.49, 44.86], [8.44, 2.49, 44.86], [6.95, 2.98, 43.72], [0.0, 1.99, 43.72], [7.45, 4.47, 42.58], [6.46, 1.49, 42.58], [8.94, 3.97, 41.45], [7.94, 1.0, 41.45], [5.46, 3.48, 40.31], [8.44, 2.48, 40.31], [6.95, 2.98, 39.17], [0.0, 1.99, 39.17], [9.43, 0.5, 38.03], [0.5, 3.48, 38.03], [8.94, 3.97, 36.89], [7.94, 1.0, 36.89], [1.49, 1.49, 35.75], [8.44, 2.48, 35.75], [6.95, 2.98, 34.61], [0.0, 1.99, 34.61], [7.45, 4.47, 33.47], [6.46, 1.49, 33.47], [8.92, 3.95, 32.31], [7.93, 0.99, 32.31], [1.4, 1.49, 31.26], [8.4, 2.47, 31.15], [6.91, 3.01, 29.98], [9.89, 1.93, 30.04], [9.43, 0.5, 28.77], [0.46, 3.43, 28.95], [9.01, 4.06, 27.75], [7.87, 1.01, 27.67], [8.24, 2.63, 26.9]], "relaxed_positions_A": [[2.49, 2.49, 7.25], [0.0, 0.0, 7.17], [0.01, 0.01, 10.65], [2.49, 2.49, 10.67], [2.48, 2.48, 14.17], [0.0, 0.0, 14.17], [0.0, 0.0, 17.68], [2.48, 2.48, 17.68], [2.43, 2.38, 21.15], [9.95, 9.85, 21.22], [9.43, 9.09, 26.1], [2.65, 2.42, 24.85], [2.49, 7.45, 7.25], [0.0, 4.97, 7.17], [0.01, 4.97, 10.65], [2.49, 7.45, 10.67], [2.48, 7.45, 14.17], [0.0, 4.96, 14.17], [0.0, 4.96, 17.68], [2.48, 7.45, 17.68], [2.49, 7.44, 21.13], [0.05, 4.95, 21.2], [0.36, 5.21, 25.93], [2.8, 7.61, 24.56], [7.45, 2.49, 7.25], [4.97, 0.0, 7.17], [4.97, 0.01, 10.65], [7.45, 2.49, 10.67], [7.45, 2.48, 14.17], [4.96, 0.0, 14.17], [4.96, 0.0, 17.68], [7.45, 2.48, 17.68], [7.55, 2.4, 21.09], [5.01, -0.0, 21.21], [5.45, 0.24, 26.11], [7.92, 2.45, 24.52], [7.45, 7.45, 7.25], [4.97, 4.97, 7.17], [4.97, 4.97, 10.65], [7.45, 7.45, 10.67], [7.45, 7.45, 14.17], [4.96, 4.96, 14.17], [4.96, 4.96, 17.68], [7.45, 7.45, 17.68], [7.49, 7.44, 21.12], [4.97, 4.87, 21.12], [5.16, 4.64, 24.37], [7.4, 6.93, 24.56], [5.41, 8.54, 46.74], [5.0, 2.06, 46.16], [3.83, 9.06, 46.16], [7.4, 9.53, 45.01], [4.42, 0.6, 45.01], [2.93, 1.09, 43.87], [5.91, 0.1, 43.87], [3.42, 2.58, 42.73], [2.43, 9.53, 42.73], [4.91, 2.08, 41.6], [3.92, 9.03, 41.6], [1.44, 1.59, 40.46], [4.42, 0.59, 40.46], [2.93, 1.09, 39.32], [5.9, 0.1, 39.32], [5.41, 8.54, 38.18], [6.4, 1.59, 38.18], [4.91, 2.08, 37.04], [3.92, 9.03, 37.04], [7.39, 9.53, 35.9], [4.42, 0.59, 35.9], [2.93, 1.09, 34.76], [5.9, 0.1, 34.76], [3.42, 2.58, 33.62], [2.43, 9.53, 33.62], [4.92, 2.08, 32.49], [3.92, 9.01, 32.5], [7.4, 9.55, 31.31], [4.44, 0.56, 31.39], [2.9, 0.97, 30.32], [5.88, 0.15, 30.18], [5.45, 8.55, 29.07], [6.29, 1.68, 29.01], [4.69, 2.22, 27.9], [3.9, 8.93, 27.94], [1.79, 1.59, 27.13], [7.4, 4.57, 46.74], [6.99, 8.01, 46.16], [5.82, 5.09, 46.16], [9.38, 5.56, 45.01], [6.4, 6.55, 45.01], [4.91, 7.05, 43.87], [7.89, 6.06, 43.87], [5.41, 8.54, 42.73], [4.42, 5.56, 42.73], [6.9, 8.04, 41.6], [5.9, 5.06, 41.6], [3.42, 7.54, 40.46], [6.4, 6.55, 40.46], [4.91, 7.05, 39.32], [7.89, 6.06, 39.32], [7.39, 4.57, 38.18], [8.39, 7.54, 38.18], [6.9, 8.04, 37.04], [5.9, 5.06, 37.04], [9.38, 5.56, 35.9], [6.4, 6.55, 35.9], [4.91, 7.05, 34.76], [7.89, 6.06, 34.76], [5.41, 8.54, 33.62], [4.42, 5.56, 33.62], [6.91, 8.07, 32.47], [5.92, 5.09, 32.5], [9.37, 5.57, 31.34], [6.45, 6.57, 31.35], [4.94, 7.08, 30.25], [7.91, 6.08, 30.16], [7.41, 4.59, 29.02], [8.5, 7.56, 28.97], [6.94, 8.15, 27.9], [5.87, 5.08, 27.82], [6.61, 6.59, 27.01], [1.44, 6.55, 46.74], [1.03, 10.0, 46.16], [9.79, 7.08, 46.16], [3.43, 7.55, 45.01], [0.45, 8.54, 45.01], [8.89, 9.03, 43.87], [1.93, 8.05, 43.87], [9.38, 0.6, 42.73], [8.39, 7.55, 42.73], [0.94, 0.1, 41.6], [-0.05, 7.05, 41.6], [7.39, 9.53, 40.46], [0.44, 8.54, 40.46], [8.88, 9.03, 39.32], [1.93, 8.04, 39.32], [1.44, 6.55, 38.18], [2.43, 9.53, 38.18], [0.94, 0.1, 37.04], [-0.05, 7.05, 37.04], [3.42, 7.54, 35.9], [0.44, 8.54, 35.9], [8.88, 9.03, 34.76], [1.93, 8.04, 34.76], [9.38, 0.59, 33.62], [8.39, 7.54, 33.62], [0.93, 10.0, 32.5], [9.87, 7.05, 32.49], [3.41, 7.53, 31.35], [0.44, 8.52, 31.32], [8.9, 9.05, 30.18], [1.93, 7.97, 30.18], [1.35, 6.5, 28.99], [2.42, 9.46, 29.07], [0.96, 10.12, 27.95], [0.01, 7.07, 27.78], [3.3, 7.44, 27.01], [3.43, 2.58, 46.74], [3.02, 6.03, 46.16], [1.85, 3.11, 46.16], [5.41, 3.57, 45.01], [2.43, 4.57, 45.01], [0.94, 5.06, 43.87], [3.92, 4.07, 43.87], [1.44, 6.55, 42.73], [0.44, 3.57, 42.73], [2.93, 6.06, 41.6], [1.93, 3.08, 41.6], [9.38, 5.56, 40.46], [2.43, 4.57, 40.46], [0.94, 5.06, 39.32], [3.92, 4.07, 39.32], [3.42, 2.58, 38.18], [4.42, 5.56, 38.18], [2.93, 6.06, 37.04], [1.93, 3.08, 37.04], [5.41, 3.57, 35.9], [2.43, 4.57, 35.9], [0.94, 5.06, 34.76], [3.92, 4.07, 34.76], [1.44, 6.55, 33.62], [0.44, 3.57, 33.62], [2.92, 6.06, 32.5], [1.93, 3.07, 32.48], [5.44, 3.59, 31.39], [2.42, 4.58, 31.37], [0.94, 5.07, 30.23], [3.94, 4.1, 30.29], [3.44, 2.48, 29.35], [4.51, 5.59, 29.15], [3.04, 5.79, 27.86], [2.02, 3.13, 28.12], [3.65, 3.88, 27.3], [9.38, 0.6, 46.74], [8.97, 4.04, 46.16], [7.8, 1.12, 46.16], [1.44, 1.59, 45.01], [8.39, 2.58, 45.01], [6.9, 3.07, 43.87], [-0.05, 2.09, 43.87], [7.39, 4.57, 42.73], [6.4, 1.59, 42.73], [8.88, 4.07, 41.6], [7.89, 1.09, 41.6], [5.41, 3.57, 40.46], [8.39, 2.58, 40.46], [6.9, 3.08, 39.32], [-0.05, 2.08, 39.32], [9.38, 0.59, 38.18], [0.44, 3.57, 38.18], [8.88, 4.07, 37.04], [7.89, 1.09, 37.04], [1.44, 1.59, 35.9], [8.39, 2.58, 35.9], [6.9, 3.08, 34.76], [-0.05, 2.08, 34.76], [7.39, 4.57, 33.62], [6.4, 1.59, 33.62], [8.88, 4.08, 32.48], [7.89, 1.1, 32.48], [1.39, 1.56, 31.38], [8.36, 2.6, 31.34], [6.88, 3.12, 30.19], [9.86, 2.1, 30.23], [9.32, 0.64, 29.07], [0.42, 3.6, 29.11], [8.91, 4.06, 27.91], [7.79, 1.06, 27.9], [8.21, 2.62, 27.01]], "largest_force_eV_per_A": 0.029}, "notes_on_the_results": {"warnings": ["The interface has rearranged, moving an atom of Ba in BaTe by 1.7 Å and an atom of Ga in GaN by 3.1 Å. The work includes that, and another search could end elsewhere."]}, "run_times": ["structure search with the learned potential PET-MAD and D3 (228 atoms): 561 s on 16 vCPUs (AMD EPYC).", "r²SCAN+rVV10 potentials and edges of a bulk crystal in our DFT code, 2 runs (2 atoms): 6 to 9 s each on 16 vCPUs (AMD EPYC).", "HSE06 band edges of a bulk crystal in our DFT code, 2 runs (2 atoms): 4 to 9 s each on 16 vCPUs (AMD EPYC).", "r²SCAN+rVV10 relaxation of a slab in our DFT code, 6 runs (48 to 228 atoms): 34 to 2,354 s each on 16 vCPUs (AMD EPYC).", "r²SCAN+rVV10 single point of a slab in our DFT code, 5 runs (48 to 228 atoms): 27 to 317 s each on 16 vCPUs (AMD EPYC, Intel Xeon)."]}